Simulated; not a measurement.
{"material": "Cc Cu₂GeSe₃(010) on F-43m NbRuSb(110)", "family": "junctions of semiconductors and insulators", "design": {"substrate": "NbRuSb", "film": "Cu2GeSe3", "fit": 1}, "method": "One abrupt interface between two stoichiometric slabs in vacuum, at 0 K, with the film strained to the substrate. Indices are on the axes of each space group's standard setting. Each crystal was relaxed beforehand in r²SCAN+rVV10 in VASP. The learned potential PET-MAD ranked its faces and endings, and with D3 chose the arrangement, and but for magnetic metals and some other magnets set the film's thinning and inner displacements and each slab's far face, which DFT holds as they are. r²SCAN+rVV10 in our DFT code (PAW, 480 eV, dipole correction) relaxed up to 6 Å on each side of the interface, and the same atoms of each slab alone, for up to three pairs of endings. The values are those of the pair with the highest work of separation less the cost of its two cuts, which is the potential's less what the bare slabs gain in DFT. Band edges are those of the unstrained bulk crystals in HSE06, plus any spin–orbit shift from r²SCAN in VASP, lined up by the atoms' potentials in each slab's middle, and followed to the interface along any field there.", "check_against_measurements": {"summary": "The valence offsets were compared with published measurements on 103 pairs, whatever face was measured, and the conduction offsets on 40, many of them derived from measured gaps. They were 0.91 and 0.93 eV off (root mean square). Half of the valence offsets were within 0.38 eV, but 19 missed by over 1 eV, and the worst by 3.9 eV. Sorted afterwards, those with a face that is said to be made neutral by a partly filled plane, or with a warning of a field, did no better than predicting no change, and those with a gap of over 6 eV were about 1.2 eV off. The work and the dipole are unchecked. About a fifth of the library was added after this comparison: most of its magnets, ordered alloys and semimetals, every crystal of over 24 atoms, and those with Pr, Nd or a noble gas.", "properties": {"valence offset": {"bar": "missed, with a mean error in a change of 0.92 eV, against a bar of 0.35 and 1.76 for predicting no change", "least_change_taken_as_resolved": "0.95 eV"}, "conduction offset": {"bar": "missed, with a mean error in a change of 0.70 eV, against a bar of 0.35 and 1.42 for predicting no change", "least_change_taken_as_resolved": "0.95 eV"}}}, "known_limit": "Our DFT code often warns that a k-mesh, which is shifted off Γ, lacks the crystal's symmetry. For 107 bulk crystals with that warning, the HSE06 gaps were within 0.1 eV of VASP's. Its effect on the slabs is untested.", "warnings": ["Nothing tests how far the two crystals would react in time, or whether this interface could be grown. Other faces, endings or oxygen contents can give very different values."], "caution": "Some of these results are doubtful; see the notes after them.", "substrate": {"formula": "NbRuSb", "space_group": "F-43m", "lattice_lengths_A": [6.15, 6.15, 6.15], "face": "(110)", "cells_in_the_ending": 1, "outer_planes_before_relaxing": "NbRuSb, NbRuSb at 2.2 Å", "on_the_relaxed_bare_face": "each element's outermost atom lies at a depth of 0.0 Å for Sb, 0.4 Å for Nb and 0.4 Å for Ru", "hse06_gap_eV": 0.99, "r2scan_rvv10_gap_without_spin_orbit_coupling_eV": 0.56, "spin_orbit_coupling_included": true, "bare_ionisation_energy_eV": 4.67, "bare_electron_affinity_eV": 3.67}, "film": {"formula": "Cu2GeSe3", "space_group": "Cc", "lattice_lengths_A": [6.754, 11.783, 6.797], "face": "(010)", "cells_in_the_ending": 1, "outer_planes_before_relaxing": "CuGeSe₂, Cu₂Se₂ at 1.9 Å", "on_the_relaxed_bare_face": "each element's outermost atom lies at a depth of 0.0 Å for Se, 1.0 Å for Ge and 1.1 Å for Cu", "note": "The lattice lengths are the unstrained crystal's, and the bare levels the strained film's.", "hse06_gap_eV": 0.48, "r2scan_rvv10_gap_without_spin_orbit_coupling_eV": 0.08, "spin_orbit_coupling_included": true, "bare_ionisation_energy_eV": 5.35, "bare_electron_affinity_eV": 4.87}, "fit": "2 cells of Cu₂GeSe₃(010) on 3 of NbRuSb(110), with [101] along [1-1-2], in 80.2 Å² and 195 atoms; the film is strained by −3.4% and −4.3% in the plane and +3.3% along its normal", "values": {"valence_offset_eV": 0.01, "conduction_offset_eV": -0.5, "work_of_separation_J_per_m2": 1.73, "shortest_distance_across_A": 2.54, "interface_dipole_eV": 0.7, "alignment": "between types I and II, as the two valence edges are nearly level"}, "standard_errors": {}, "definitions": {"valence_offset_eV": "The film's valence edge less the substrate's.", "conduction_offset_eV": "The film's conduction edge less the substrate's.", "work_of_separation_J_per_m2": "The energy to part the interface into two relaxed slabs, with the film still strained.", "shortest_distance_across_A": "The shortest distance between an atom of the substrate and one of the film.", "interface_dipole_eV": "How far joining raises the film's levels against the substrate's, from where a common vacuum level puts them."}, "search": ["the learned potential PET-MAD, with D3's dispersion, relaxed 32 placings, and has a work of separation of 1.84 J/m² for this one", "NbRuSb ends, before relaxing and in one cell of its face, in NbRuSb, NbRuSb at 2.2 Å", "Cu₂GeSe₃ ends, before relaxing and in one cell of its face, in CuGeSe₂, Cu₂Se₂ at 1.9 Å"], "other_endings": [], "bonding": "shortest distance across 2.54 Å (Se–Ru, the film's atom first); contacts within 1.17 times their covalent radii and 0.7 Å of both atoms' shortest: Se–Ru 3.7 per nm² at 2.54–2.67 Å, Cu–Sb 2.5 per nm² at 2.56–2.65 Å, Ge–Nb 3.7 per nm² at 2.58–3.03 Å, Se–Nb 5.0 per nm² at 2.64–2.76 Å, Cu–Ru 2.5 per nm² at 2.69–2.87 Å, Ge–Ru 1.2 per nm² at 2.85 Å", "structure": {"cell_A": [[4.349, 6.15, 0.0], [-8.697, 6.15, 0.0], [0.0, 0.0, 60.48]], "symbols": "Nb Ru Sb Nb Ru Sb Nb Ru Sb Nb Ru Sb Nb Ru Sb Nb Ru Sb Nb Ru Sb Nb Ru Sb Nb Ru Sb Nb Ru Sb Nb Ru Sb Nb Ru Sb Nb Ru Sb Nb Ru Sb Nb Ru Sb Nb Ru Sb Nb Ru Sb Nb Ru Sb Nb Ru Sb Nb Ru Sb Nb Ru Sb Nb Ru Sb Nb Ru Sb Nb Ru Sb Nb Ru Sb Nb Ru Sb Nb Ru Sb Nb Ru Sb Nb Ru Sb Nb Ru Sb Nb Ru Sb Nb Ru Sb Nb Ru Sb Se Se Cu Ge Cu Se Se Cu Ge Cu Se Se Se Se Cu Ge Cu Se Se Cu Ge Cu Se Se Se Se Cu Ge Cu Se Se Cu Ge Cu Se Se Se Se Cu Ge Cu Se Se Cu Ge Cu Se Se Se Se Cu Ge Cu Se Se Cu Ge Cu Se Se Se Se Cu Ge Cu Se Se Cu Ge Cu Se Se Se Se Cu Ge Cu Se Se Cu Ge Cu Se Se Se Se Cu Ge Cu Se Se Cu Ge Cu Se Se", "substrate_atoms": 99, "positions_from_the_learned_potential_A": [[-0.0, 6.2, 7.23], [-2.17, 7.69, 7.25], [-4.35, 9.34, 6.94], [-2.17, 9.21, 9.2], [-4.35, 4.67, 9.26], [-2.17, 6.14, 9.32], [-4.35, 6.16, 11.46], [-2.18, 7.69, 11.46], [-4.35, 3.08, 11.42], [-2.17, 9.22, 13.61], [-4.35, 10.76, 13.61], [-2.17, 6.15, 13.61], [-4.35, 6.15, 15.78], [-2.17, 7.69, 15.78], [-4.35, 9.22, 15.78], [-2.17, 9.22, 17.96], [-4.35, 10.76, 17.96], [-2.17, 6.15, 17.96], [-4.35, 6.15, 20.13], [-2.17, 7.69, 20.13], [-4.35, 9.22, 20.13], [-2.17, 9.22, 22.3], [-4.35, 10.76, 22.3], [-2.17, 6.15, 22.3], [-4.35, 6.16, 24.45], [-2.17, 7.69, 24.45], [-4.36, 9.22, 24.47], [-2.15, 9.21, 26.6], [-4.36, 10.81, 26.62], [-2.15, 6.12, 26.57], [-4.3, 6.06, 28.77], [-2.18, 7.65, 28.67], [-4.34, 9.12, 28.56], [-4.35, 6.2, 7.23], [-6.52, 7.69, 7.25], [-0.0, 3.19, 6.94], [-6.52, 9.21, 9.2], [-4.35, 10.82, 9.26], [-6.52, 6.14, 9.32], [0.0, 0.01, 11.46], [-6.52, 7.69, 11.46], [-4.35, 9.23, 11.42], [-6.52, 9.22, 13.61], [0.0, 4.61, 13.61], [-6.52, 6.15, 13.61], [0.0, 0.0, 15.78], [-6.52, 7.69, 15.78], [-0.0, 3.07, 15.78], [2.17, 3.07, 17.96], [0.0, 4.61, 17.96], [-6.52, 6.15, 17.96], [0.0, 0.0, 20.13], [-6.52, 7.69, 20.13], [0.0, 3.07, 20.13], [2.17, 3.07, 22.3], [0.0, 4.61, 22.3], [-6.52, 6.15, 22.3], [4.34, 6.15, 24.48], [-6.53, 7.7, 24.46], [-0.02, 3.07, 24.48], [2.12, 3.05, 26.63], [0.01, 4.6, 26.68], [-6.52, 6.14, 26.62], [-8.66, 6.18, 28.86], [-6.56, 7.62, 28.76], [0.08, 3.13, 28.95], [-0.0, 0.06, 7.23], [-2.17, 1.54, 7.25], [-4.35, 3.19, 6.94], [-2.17, 3.06, 9.2], [0.0, 4.67, 9.26], [2.17, 6.14, 9.32], [0.0, 6.16, 11.46], [-2.18, 1.54, 11.46], [-0.0, 3.08, 11.42], [-2.17, 3.07, 13.61], [-4.35, 4.61, 13.61], [2.17, 6.15, 13.61], [-0.0, 6.15, 15.78], [2.17, 7.69, 15.78], [-4.35, 3.07, 15.78], [-2.17, 3.07, 17.96], [-4.35, 4.61, 17.96], [2.17, 6.15, 17.96], [-0.0, 6.15, 20.13], [2.17, 7.69, 20.13], [0.0, 9.22, 20.13], [-2.17, 3.07, 22.3], [-4.35, 4.61, 22.3], [2.17, 6.15, 22.3], [0.02, 6.14, 24.47], [2.17, 7.67, 24.49], [-4.33, 3.06, 24.46], [-2.15, 3.05, 26.71], [-4.33, 4.63, 26.6], [2.16, 6.16, 26.69], [-0.03, 6.19, 28.83], [-2.14, 1.56, 28.85], [-0.1, 9.27, 28.75], [-2.49, 7.96, 53.44], [-4.64, 4.84, 53.54], [-0.63, 8.96, 52.44], [-2.78, 5.84, 52.63], [-5.44, 5.46, 51.36], [-1.27, 4.87, 51.15], [-5.58, 7.87, 51.11], [-1.13, 2.49, 51.27], [-0.06, 8.71, 49.17], [-2.34, 5.48, 49.11], [-2.35, 7.88, 49.15], [-4.62, 4.88, 49.16], [-1.32, 4.89, 47.09], [-5.6, 7.86, 47.1], [-5.57, 5.49, 47.08], [-1.16, 2.57, 47.05], [-0.11, 8.64, 45.11], [-2.34, 7.91, 45.08], [-4.51, 4.83, 45.06], [-2.28, 5.57, 45.03], [-5.51, 5.65, 43.09], [-1.22, 2.41, 43.07], [-1.25, 4.78, 43.05], [-5.67, 7.96, 43.06], [-2.41, 7.96, 41.0], [-4.51, 4.78, 41.01], [-0.14, 8.56, 40.99], [-2.25, 5.65, 40.97], [-5.55, 5.57, 39.02], [-1.25, 4.83, 39.0], [-5.6, 7.91, 38.98], [-1.2, 2.49, 38.95], [-0.07, 8.72, 37.01], [-2.31, 5.48, 36.98], [-2.34, 7.86, 36.96], [-4.58, 4.89, 36.97], [-1.31, 4.94, 34.88], [-5.57, 7.81, 34.99], [-5.56, 5.44, 34.91], [-1.18, 2.63, 34.91], [-0.16, 8.48, 32.99], [-2.4, 7.79, 32.89], [-4.47, 4.65, 33.01], [-2.25, 5.37, 32.7], [-5.49, 5.34, 30.99], [-1.56, 3.08, 31.03], [-2.11, 5.6, 30.33], [-5.77, 7.75, 31.16], [-0.32, 1.81, 53.44], [1.89, 4.84, 53.54], [1.54, 2.81, 52.44], [3.74, 5.84, 52.63], [1.09, 5.46, 51.36], [-3.44, 11.02, 51.15], [0.94, 7.87, 51.11], [-3.3, 8.64, 51.27], [-6.59, 8.71, 49.17], [-4.52, 11.63, 49.11], [-0.18, 1.73, 49.15], [1.9, 4.88, 49.16], [-3.5, 11.04, 47.09], [0.92, 7.86, 47.1], [0.95, 5.49, 47.08], [-3.33, 8.72, 47.05], [-6.64, 8.64, 45.11], [-0.16, 1.76, 45.08], [2.01, 4.83, 45.06], [-4.46, 11.72, 45.03], [1.02, 5.65, 43.09], [-3.4, 8.56, 43.07], [-3.42, 10.93, 43.05], [0.85, 7.96, 43.06], [-0.23, 1.81, 41.0], [2.01, 4.78, 41.01], [-6.66, 8.56, 40.99], [-4.42, 11.8, 40.97], [0.97, 5.57, 39.02], [-3.43, 10.98, 39.0], [0.93, 7.91, 38.98], [-3.37, 8.64, 38.95], [-6.59, 8.72, 37.01], [-4.49, 11.63, 36.98], [-0.16, 1.71, 36.96], [1.94, 4.89, 36.97], [-3.48, 11.08, 34.96], [0.96, 7.8, 34.98], [1.0, 5.42, 34.84], [-3.31, 8.74, 34.86], [-6.76, 8.63, 33.15], [-0.32, 1.94, 32.83], [2.05, 4.76, 32.82], [-4.54, 11.9, 33.04], [2.04, 5.35, 30.41], [-3.51, 8.64, 30.95], [-3.5, 11.06, 31.06], [0.98, 7.48, 31.1]], "relaxed_positions_A": [[0.0, 6.2, 7.23], [-2.17, 7.69, 7.25], [-4.35, 9.34, 6.94], [-2.17, 9.21, 9.2], [-4.35, 4.67, 9.26], [-2.17, 6.14, 9.32], [-4.35, 6.16, 11.46], [-2.18, 7.69, 11.46], [-4.35, 3.08, 11.42], [-2.17, 9.22, 13.61], [-4.35, 10.76, 13.61], [-2.17, 6.15, 13.61], [-4.35, 6.15, 15.78], [-2.17, 7.69, 15.78], [-4.35, 9.22, 15.78], [-2.17, 9.22, 17.96], [-4.35, 10.76, 17.96], [-2.17, 6.15, 17.96], [-4.35, 6.15, 20.13], [-2.17, 7.69, 20.13], [-4.35, 9.22, 20.13], [-2.17, 9.22, 22.3], [-4.35, 10.76, 22.3], [-2.17, 6.15, 22.3], [-4.35, 6.15, 24.46], [-2.17, 7.69, 24.45], [-4.36, 9.23, 24.48], [-2.14, 9.2, 26.61], [-4.35, 10.78, 26.66], [-2.16, 6.12, 26.56], [-4.26, 5.98, 28.81], [-2.18, 7.63, 28.69], [-4.34, 9.05, 28.59], [-4.35, 6.2, 7.23], [-6.52, 7.69, 7.25], [-0.0, 3.19, 6.94], [-6.52, 9.21, 9.2], [-4.35, 10.82, 9.26], [-6.52, 6.14, 9.32], [0.0, 0.01, 11.46], [-6.52, 7.69, 11.46], [-4.35, 9.23, 11.42], [-6.52, 9.22, 13.61], [0.0, 4.61, 13.61], [-6.52, 6.15, 13.61], [0.0, 0.0, 15.78], [-6.52, 7.69, 15.78], [0.0, 3.07, 15.78], [2.17, 3.07, 17.96], [0.0, 4.61, 17.96], [-6.52, 6.15, 17.96], [0.0, 0.0, 20.13], [-6.52, 7.69, 20.13], [0.0, 3.07, 20.13], [2.17, 3.07, 22.3], [0.0, 4.61, 22.3], [-6.52, 6.15, 22.3], [4.35, 6.14, 24.49], [-6.54, 7.69, 24.48], [-0.01, 3.08, 24.49], [2.14, 3.04, 26.69], [0.01, 4.59, 26.7], [-6.5, 6.12, 26.63], [-8.64, 6.19, 28.83], [-6.57, 7.57, 28.8], [0.07, 3.11, 28.93], [0.0, 0.06, 7.23], [-2.17, 1.54, 7.25], [-4.35, 3.19, 6.94], [-2.17, 3.06, 9.2], [0.0, 4.67, 9.26], [2.17, 6.14, 9.32], [0.0, 6.16, 11.46], [-2.18, 1.54, 11.46], [0.0, 3.08, 11.42], [-2.17, 3.07, 13.61], [-4.35, 4.61, 13.61], [2.17, 6.15, 13.61], [0.0, 6.15, 15.78], [2.17, 7.69, 15.78], [-4.35, 3.07, 15.78], [-2.17, 3.07, 17.96], [-4.35, 4.61, 17.96], [2.17, 6.15, 17.96], [0.0, 6.15, 20.13], [2.17, 7.69, 20.13], [0.0, 9.22, 20.13], [-2.17, 3.07, 22.3], [-4.35, 4.61, 22.3], [2.17, 6.15, 22.3], [0.02, 6.14, 24.48], [2.18, 7.67, 24.5], [-4.33, 3.05, 24.45], [-2.15, 3.03, 26.72], [-4.32, 4.6, 26.58], [2.18, 6.15, 26.69], [-0.08, 6.2, 28.82], [-2.15, 1.52, 28.89], [-0.08, 9.27, 28.79], [-2.52, 7.98, 53.47], [-4.66, 4.86, 53.57], [-0.66, 8.98, 52.48], [-2.81, 5.86, 52.67], [-5.46, 5.48, 51.39], [-1.29, 4.89, 51.18], [-5.61, 7.89, 51.15], [-1.15, 2.51, 51.31], [-0.09, 8.73, 49.21], [-2.37, 5.5, 49.15], [-2.38, 7.89, 49.19], [-4.65, 4.9, 49.2], [-1.35, 4.91, 47.12], [-5.62, 7.88, 47.13], [-5.6, 5.51, 47.11], [-1.18, 2.59, 47.09], [-0.14, 8.66, 45.14], [-2.36, 7.93, 45.12], [-4.54, 4.85, 45.1], [-2.31, 5.59, 45.07], [-5.53, 5.67, 43.13], [-1.25, 2.43, 43.1], [-1.27, 4.8, 43.08], [-5.7, 7.98, 43.09], [-2.43, 7.98, 41.04], [-4.54, 4.8, 41.05], [-0.16, 8.58, 41.03], [-2.27, 5.67, 41.0], [-5.58, 5.59, 39.06], [-1.28, 4.85, 39.03], [-5.62, 7.93, 39.01], [-1.22, 2.51, 38.98], [-0.1, 8.74, 37.04], [-2.34, 5.5, 37.02], [-2.36, 7.88, 37.0], [-4.61, 4.91, 37.01], [-1.35, 4.95, 34.92], [-5.58, 7.83, 35.02], [-5.57, 5.46, 34.93], [-1.21, 2.63, 34.94], [-0.19, 8.44, 32.95], [-2.44, 7.78, 32.91], [-4.51, 4.63, 33.03], [-2.29, 5.35, 32.74], [-5.48, 5.49, 31.03], [-1.53, 3.01, 31.04], [-2.1, 5.56, 30.38], [-5.8, 7.87, 31.25], [-0.34, 1.83, 53.47], [1.86, 4.86, 53.57], [1.52, 2.83, 52.48], [3.71, 5.86, 52.67], [1.06, 5.48, 51.39], [-3.47, 11.04, 51.18], [0.92, 7.89, 51.15], [-3.33, 8.65, 51.31], [-6.61, 8.73, 49.21], [-4.54, 11.65, 49.15], [-0.2, 1.74, 49.19], [1.88, 4.9, 49.2], [-3.52, 11.06, 47.12], [0.9, 7.88, 47.13], [0.93, 5.51, 47.11], [-3.36, 8.74, 47.09], [-6.66, 8.66, 45.14], [-0.19, 1.78, 45.12], [1.99, 4.85, 45.1], [-4.48, 11.74, 45.07], [0.99, 5.67, 43.13], [-3.42, 8.58, 43.1], [-3.45, 10.95, 43.08], [0.83, 7.98, 43.09], [-0.26, 1.83, 41.04], [1.99, 4.8, 41.05], [-6.68, 8.58, 41.03], [-4.45, 11.82, 41.0], [0.95, 5.59, 39.06], [-3.45, 11.0, 39.03], [0.9, 7.93, 39.01], [-3.4, 8.66, 38.98], [-6.62, 8.74, 37.04], [-4.51, 11.65, 37.02], [-0.19, 1.73, 37.0], [1.91, 4.91, 37.01], [-3.51, 11.13, 34.96], [0.9, 7.82, 35.01], [0.96, 5.46, 34.9], [-3.32, 8.79, 34.88], [-6.84, 8.63, 33.23], [-0.38, 1.88, 32.87], [1.9, 4.78, 32.84], [-4.65, 11.8, 33.01], [1.98, 5.24, 30.38], [-3.53, 8.7, 30.99], [-3.48, 11.11, 31.03], [0.95, 7.4, 31.09]], "largest_force_eV_per_A": 0.046}, "notes_on_the_results": {"warnings": ["The slab of NbRuSb carries a field, by which its levels are put 0.12 eV lower at the interface than in its middle. The values are less sure for that.", "Alone, the slab of NbRuSb has states deep in its gap, as a face that isn't fully reconstructed does. Its bare levels, the dipole and the work may therefore be far from a real surface's, and so may the line-up where the crystals hardly bond.", "The joined cell has rearranged, moving an atom of Se in Cu₂GeSe₃ by 1.2 Å, and another search could end elsewhere."]}, "run_times": ["structure search with the learned potential PET-MAD and D3 (195 atoms): 377 s on 16 vCPUs (AMD EPYC).", "r²SCAN+rVV10 potentials and edges of a bulk crystal in our DFT code, 2 runs (3 to 12 atoms): 7 to 21 s each on 16 vCPUs (AMD EPYC, Intel Xeon).", "HSE06 band edges of a bulk crystal in our DFT code, 2 runs (3 to 12 atoms): 9 to 28 s each on 16 vCPUs (AMD EPYC).", "r²SCAN+rVV10 relaxation of a slab in our DFT code, 3 runs (96 to 195 atoms): 86 to 2,149 s each on 16 vCPUs (AMD EPYC, Intel Xeon).", "r²SCAN+rVV10 single point of a slab in our DFT code, 3 runs (96 to 195 atoms): 56 to 1,247 s each on 16 vCPUs (AMD EPYC, Intel Xeon)."]}